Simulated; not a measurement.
{"property": "segregation of a dopant, solute or vacancy to a planar fault", "host": "GaAs", "host_structure": "zinc-blende", "fault": "intrinsic stacking fault on (1 1 1)", "guest": "Fe on a site of Ga, neutral", "series": ["Guests on sites of Ga at the intrinsic stacking fault on (1 1 1) in zinc-blende GaAs"], "definition": "A segregation energy is that of the cell with the guest at a site, less that with it at the reference, 12.7 Å from the fault's middle. A negative one means that the fault binds the guest. The record is for this charge alone, which needn't be the stable one.", "method": "r²SCAN in VASP 6.6.1, with plane waves and PAW, in a fixed periodic cell of 192 sites, in which the faults lie 26 Å apart and the guest 13.9 Å from its images. The learned potential PET-MAD, which knows no charge, relaxed 20 starts, with the guest or its neighbours pushed off each site. r²SCAN relaxed every atom, from each ideal site, shaken and without symmetry. It took the PAW files As, Ga and Fe, and our own optimiser moved the atoms. Any Bader charges are critic2's, on VASP's grid, and any moments are within the PAW spheres. The plane waves had a cutoff of 350 eV, with Gaussian smearing of 0.01 eV, and energies are taken to zero width. The k-mesh was 2×2×1, shifted off Γ. Each final structure was run with and without spin, unless it had closed shells and a gap of over 0.4 eV, and the lower state kept. HSE06 and PBEsol repeated the main sites as single points on r²SCAN's structures, at 350 and 350 eV. The structures were scaled by 1.002 for PBEsol, which brings the pure host to that functional's own volume. HSE06 began from r²SCAN's spin, at the one k-point (¼, ¼, ¼) and with a coarser grid for the orbitals, and its energies add r²SCAN's change from those to its own mesh and grid. There is no spin–orbit coupling, and no vibration or temperature. Neighbours are listed out to 3.00 Å, or to 1.22 times the nearest one's distance if that is more. The clean fault's and the perfect crystal's values are from smaller cells, with their own meshes and cutoffs.", "known_errors": "No segregation energy has been checked against a measurement. Wider or longer cells moved ten guests' energies by 0.003 eV (3%) on average, and at most by 0.019. A search with about three times the starts, and harder shakes, changed one of 32 cases drawn at random by over 0.01 eV: an interstitial H, by 0.08. None of those guests had a lone pair. Any checks and tests that are quoted were made in another program, our DFT code, on like cells. On 33 cases in semiconductors, the two programs' segregation energies differed on average by 0.005 eV (2%) in r²SCAN and 0.004 (2%) in HSE06, and at most by 0.04 of 1.5 eV.", "segregation_energy_on_the_site_nearest_the_fault's_middle_eV": {"r2SCAN": -0.032, "HSE06": -0.034, "PBEsol": -0.034}, "agreement": "The methods agree on the sign. They span 0.002, or 6% of their mean size.", "sites": [{"height_ang": 0.41, "segregation_energy_eV": {"r2SCAN": -0.032, "HSE06": -0.034, "PBEsol": -0.034}, "r2SCAN": {"without_the_guest": {"stacking": "hexagonal", "neighbours_ang": "3 As at 2.459, 1 As at 2.467"}, "neighbours_ang": "1 As at 2.426, 3 As at 2.433", "move_off_the_site_ang": 0.0, "bader_charge_e": 0.8, "moment_muB": 3.57, "gap_on_a_mesh_that_misses_the_band_edges_eV": 0.75}}, {"height_ang": -2.88, "segregation_energy_eV": {"r2SCAN": -0.029, "HSE06": -0.028, "PBEsol": -0.034}, "r2SCAN": {"without_the_guest": {"stacking": "hexagonal", "neighbours_ang": "3 As at 2.458, 1 As at 2.467"}, "neighbours_ang": "1 As at 2.421, 3 As at 2.430", "move_off_the_site_ang": 0.02, "bader_charge_e": 0.8, "moment_muB": 3.57, "gap_on_a_mesh_that_misses_the_band_edges_eV": 0.75}}, {"height_ang": 3.7, "segregation_energy_eV": {"r2SCAN": -0.004}, "r2SCAN": {"without_the_guest": {"stacking": "cubic", "neighbours_ang": "4 As at 2.457"}, "neighbours_ang": "4 As at 2.429", "move_off_the_site_ang": 0.01, "bader_charge_e": 0.8, "moment_muB": 3.57, "gap_on_a_mesh_that_misses_the_band_edges_eV": 0.73}}, {"height_ang": 10.25, "segregation_energy_eV": {"r2SCAN": 0.0}, "r2SCAN": {"without_the_guest": {"stacking": "cubic", "neighbours_ang": "4 As at 2.456"}, "neighbours_ang": "4 As at 2.426", "move_off_the_site_ang": 0.0, "bader_charge_e": 0.8, "moment_muB": 3.57, "gap_on_a_mesh_that_misses_the_band_edges_eV": 0.77}}, {"height_ang": -12.71, "role": "the reference", "stands_at_eV": 0.0, "r2SCAN": {"without_the_guest": {"stacking": "cubic", "neighbours_ang": "4 As at 2.456"}, "neighbours_ang": "4 As at 2.426", "move_off_the_site_ang": 0.01, "bader_charge_e": 0.8, "moment_muB": 3.57, "gap_on_a_mesh_that_misses_the_band_edges_eV": 0.78}}], "change_in_the_fault's_energy_for_each_percent_of_those_sites_mJ_per_m2": {"about": "It's an estimate for dilute guests spread at random, with no segregation. One part sums the energies on the 3 atomic planes of Ga nearest the fault, and is uncertain by about 0.2, from the reference alone. The other is from the fault's own stress, as each per cent changes the lattice by −0.007%, taken as alike along all axes.", "r2SCAN": -0.8, "its_parts": {"from_the_sites": -0.8, "from_the_lattice": 0.0}}, "relaxation_volume_at_the_reference_from_the_cell's_pressure_r2SCAN_ang3": -0.9, "clean_fault_r2SCAN": {"energy_mJ_per_m2": 51.6, "expansion_along_the_normal_ang": 0.034, "volume_for_each_site_ang3": 22.84}, "perfect_crystal_r2SCAN": {"space_group": "F-43m (216)", "unstrained_cell_to_which_the_indices_refer": {"a_ang": 5.672, "b_ang": 5.672, "c_ang": 5.672, "alpha": 90.0, "beta": 90.0, "gamma": 90.0}, "bulk_modulus_at_fixed_shape_and_sites_GPa": 74, "unstrained_gap_on_its_own_denser_mesh_eV": 0.98}, "structures_r2SCAN": {"about": "The atoms are those nearest the guest, in Å from it, with z along the fault's normal.", "cell_ang": [[12.032, -6.947, 0.0], [0.0, 13.893, 0.0], [0.0, 0.0, 26.231]], "at_a_height_of_0.41_ang": ["Fe 0.000 0.000 0.000", "As 0.000 0.000 2.426", "As 0.000 2.290 -0.821", "As -1.983 -1.146 -0.822", "As 1.983 -1.146 -0.821", "Ga 2.000 3.471 -0.007", "Ga -4.006 -0.006 -0.006", "Ga 4.007 -0.006 -0.007", "Ga -2.000 3.472 -0.007", "Ga -2.008 -3.469 -0.006", "Ga 2.008 -3.470 -0.007", "Ga -1.999 -1.154 3.285", "Ga 0.000 2.308 3.284", "Ga 1.999 -1.154 3.284", "Ga -2.007 -1.160 -3.289", "Ga 0.002 2.320 -3.289", "Ga 2.011 -1.160 -3.289", "As 0.002 0.000 -4.116"], "at_the_reference": ["Fe 0.000 0.000 0.000", "As 0.004 -0.005 2.424", "As -1.979 1.140 -0.815", "As 1.984 1.139 -0.811", "As 0.004 -2.289 -0.810", "Ga 0.005 2.304 3.270", "Ga -2.003 3.462 -0.007", "Ga -1.995 -1.159 3.270", "Ga -4.002 -0.001 -0.007", "Ga 2.012 3.462 -0.006", "Ga 2.003 -1.159 3.270", "Ga -2.002 1.154 -3.273", "Ga -1.994 -3.477 -0.007", "Ga 2.012 1.153 -3.271", "Ga 4.010 -0.001 -0.007", "Ga 0.005 -2.322 -3.270", "Ga 2.003 -3.476 -0.007"]}, "run_times": ["r²SCAN relaxation of the perfect crystal, in VASP (2 atoms): 119 s on 16 vCPUs (AMD EPYC).", "r²SCAN relaxation of a fault, with single points of it and of the perfect crystal, in VASP (16 atoms): 490 s on 32 vCPUs (AMD EPYC).", "a search of a guest's sites and forms on the learned potential PET-MAD (192 atoms): 149 s on 16 vCPUs (AMD EPYC).", "r²SCAN runs of the wide cell without a guest, in VASP, 2 runs (192 atoms): 546 to 1,644 s each on 32 vCPUs (AMD EPYC).", "r²SCAN relaxation and single point of a guest at one site, in VASP, 5 runs (192 atoms): 3,066 to 6,231 s each on 32 vCPUs (AMD EPYC).", "HSE06 single points on r²SCAN's structures, in VASP, 3 runs (192 atoms): 5,360 to 5,987 s each on 32 vCPUs (AMD EPYC, Intel Xeon).", "PBEsol search for the perfect crystal's volume, in VASP (2 atoms): 22 s on 16 vCPUs (Intel Xeon).", "PBEsol single points on r²SCAN's structures, in VASP, 3 runs (192 atoms): 1,053 to 1,214 s each on 32 vCPUs (AMD EPYC, Intel Xeon)."]}